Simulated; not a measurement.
{"formula": "TiFe4Si3", "space_group": "P4/mmm", "property": "elastic stiffness", "method": {"name": "r²SCAN, from the stresses under strains of about 1% with the atoms relaxed, at 0 K", "program": "dft", "known_error": "In our tests of r²SCAN on semiconductors and insulators without moments, the bulk modulus was typically 6% from the measured one (167 crystals), and the shear modulus 4%, mostly too high (57)."}, "notes": ["The constants are the independent ones, in Voigt's notation, with x along a and y in the plane of a and b.", "The first three moduli are a polycrystal's, as Hill's means of Reuss's and Voigt's bounds, and they give the sound speeds and the Debye temperature. The hydrostatic bulk modulus is a single crystal's, in the limit of zero pressure. The minimum conductivity is Cahill's estimate of what vibrations alone would carry in the same solid fully disordered, at high temperature, and isn't the crystal's.", "An elastically stable crystal can still have unstable vibrations.", "The remaining notes are on the crystal's structure and ground state.", "In an intermetallic compound, boride, carbide or silicide of a transition metal, the gap in r²SCAN can be too wide as well as too narrow."], "values": {"bulk_modulus_GPa": 264, "shear_modulus_GPa": 172, "young_modulus_GPa": 423, "poisson_ratio": 0.23, "elastically_stable": true, "elastic_constants_GPa": {"C11": 488, "C12": 159, "C13": 143, "C33": 508, "C44": 163, "C66": 188}, "density_g_per_cm3": 6.9, "hydrostatic_bulk_modulus_GPa": 264, "bulk_modulus_bounds_GPa": [264, 264], "shear_modulus_bounds_GPa": [171, 172], "universal_anisotropy_index": 0.02, "bulk_over_shear_modulus": 1.54, "young_moduli_along_x_y_z_GPa": [416, 416, 445], "linear_compressibilities_along_x_y_z_per_TPa": [1.27, 1.27, 1.26], "longitudinal_sound_speed_km_per_s": 8.45, "transverse_sound_speed_km_per_s": 4.99, "mean_sound_speed_km_per_s": 5.53, "debye_temperature_K": 747, "minimum_lattice_thermal_conductivity_W_per_m_K": 2.1}, "structure": {"cell": {"a": 3.924, "c": 5.552}, "sites": [["Ti", "1a", 0, 0, 0], ["Fe", "4i", 0, 0.5, 0.2594], ["Si", "1b", 0, 0, 0.5], ["Si", "1c", 0.5, 0.5, 0], ["Si", "1d", 0.5, 0.5, 0.5]], "relaxed_in": "r²SCAN", "starting_structure": "a guess, made by putting other elements into another crystal's structure, and relaxing or resizing it with learned potentials"}, "ground_state": {"method": "r²SCAN", "program": "dft", "energy_above_hull_meV_per_atom": 0, "magnetic_order": "none"}, "run_times": {"this_property": ["r²SCAN relaxation in a fixed cell for the elastic constants, 4 runs (8 atoms, 3,468 k-points, 3 steps): 57 to 84 s each on 16 vCPUs (AMD EPYC), summing to 4.7 min."]}}